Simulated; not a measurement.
{"series": "Adsorption of O2 on α-Al₂O₃(0001)", "what_changes": "how the surface is ended", "about": "These values are gathered from the members' own records, and the series may have further members that aren't given here. A pair of members is compared in the methods that have both. The methods disagree on it if two put it in opposite orders, each by more than any stated margin, and it's otherwise too close to tell if one is within that margin. Signs are counted likewise. A percentage is null where the mean size is within the margin. Agreement between methods doesn't show that they're right.", "quantities": [{"quantity": "adsorption energy, in eV", "methods_and_checks": ["Plane-wave PAW DFT, with one adsorbate in a periodic slab's cell. A learned potential proposed the poses, r²SCAN+rVV10 relaxed the best, and the other functionals took its lowest structure, which they relaxed again on metals and left as it was elsewhere, so another form may be lower in them. Each value is for the lowest structure found in which the adsorbate stays whole, counted from the clean slab and the free adsorbate, and is negative for binding. A member that reacted in every start, or in effect in its lowest structure, is missing. Reactions weren't searched for and no barrier was calculated, so a member with no remark on a lower product may be only metastable too. Members can also differ in their cell, as each one's coverage shows, and unlike surfaces in their slab's thickness and in how fully they're ended."], "members": [{"member": "bare α-Al₂O₃(0001)", "note": "0.7 per nm²; O bonded to the surface's Al at 2.15 Å; its class is unchecked against measurements", "r²SCAN+rVV10": -0.32, "rev-vdW-DF2": -0.27, "RPBE-D3": -0.19, "HSE06-D3": -0.23, "ωB97M-V": -0.26}, {"member": "chlorinated α-Al₂O₃(0001), with 5.1 terminal Cl and 5.1 bridging OH per nm²", "note": "0.7 per nm²; no bond to the surface; its class is unchecked against measurements", "r²SCAN+rVV10": -0.08, "rev-vdW-DF2": -0.07, "RPBE-D3": -0.08, "HSE06-D3": -0.07, "ωB97M-V": -0.08}, {"member": "fluorinated α-Al₂O₃(0001), with 15.3 bridging F per nm²", "note": "0.7 per nm²; no bond to the surface; its class is unchecked against measurements", "r²SCAN+rVV10": -0.11, "rev-vdW-DF2": -0.08, "RPBE-D3": -0.09, "HSE06-D3": -0.1, "ωB97M-V": -0.1}, {"member": "fluorinated α-Al₂O₃(0001), with 5.1 terminal F and 5.1 bridging F per nm²", "note": "0.7 per nm²; no bond to the surface; its class is unchecked against measurements", "r²SCAN+rVV10": -0.2, "rev-vdW-DF2": -0.11, "RPBE-D3": -0.09, "HSE06-D3": -0.11, "ωB97M-V": -0.17}, {"member": "hydroxylated α-Al₂O₃(0001), with 15.3 bridging OH per nm²", "note": "0.7 per nm²; no bond to the surface; its class is unchecked against measurements", "r²SCAN+rVV10": -0.15, "rev-vdW-DF2": -0.12, "RPBE-D3": -0.13, "HSE06-D3": -0.12, "ωB97M-V": -0.14}, {"member": "hydroxylated α-Al₂O₃(0001), with 5.1 terminal OH and 5.1 bridging OH per nm²", "note": "0.7 per nm²; hydrogen-bonded; its class is unchecked against measurements", "r²SCAN+rVV10": -0.12, "rev-vdW-DF2": -0.07, "RPBE-D3": -0.07, "HSE06-D3": -0.08, "ωB97M-V": -0.1}], "agreement": {"margin": 0.05, "all methods": {"on_each_member's_sign": {"agree": 6, "disagree": 0}, "on_each_pair's_order": {"agree": 5, "disagree": 0, "too_close_to_tell": 10}}, "rev-vdW-DF2 against r²SCAN+rVV10": {"on_each_member's_sign": {"agree": 6, "disagree": 0}, "on_each_pair's_order": {"agree": 5, "disagree": 0, "too_close_to_tell": 10}, "mean_difference": 0.0433, "mean_absolute_difference_as_percent_of_the_mean_size": 26.5, "mean_absolute_difference_in_changes_between_members_as_percent_of_their_mean_size": 32.0}, "RPBE-D3 against r²SCAN+rVV10": {"on_each_member's_sign": {"agree": 6, "disagree": 0}, "on_each_pair's_order": {"agree": 5, "disagree": 0, "too_close_to_tell": 10}, "mean_difference": 0.055, "mean_absolute_difference_as_percent_of_the_mean_size": 33.7, "mean_absolute_difference_in_changes_between_members_as_percent_of_their_mean_size": 63.3}, "HSE06-D3 against r²SCAN+rVV10": {"on_each_member's_sign": {"agree": 6, "disagree": 0}, "on_each_pair's_order": {"agree": 5, "disagree": 0, "too_close_to_tell": 10}, "mean_difference": 0.045, "mean_absolute_difference_as_percent_of_the_mean_size": 27.6, "mean_absolute_difference_in_changes_between_members_as_percent_of_their_mean_size": 43.3}, "ωB97M-V against r²SCAN+rVV10": {"on_each_member's_sign": {"agree": 6, "disagree": 0}, "on_each_pair's_order": {"agree": 9, "disagree": 0, "too_close_to_tell": 6}, "mean_difference": 0.0217, "mean_absolute_difference_as_percent_of_the_mean_size": 13.3, "mean_absolute_difference_in_changes_between_members_as_percent_of_their_mean_size": 24.7}}}]}